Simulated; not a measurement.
{"property": "local vibrational modes of a defect", "host": "zinc-blende GaAs", "formula": "GaAs", "defect": "O on a site of As paired with an interstitial H", "symbol": "O_As–H_i", "charge": "+2", "space_group_of_the_host": "F-43m", "series": ["Local modes of an interstitial H paired with another defect, in zinc-blende GaAs", "Local modes of O_As–H_i in zinc-blende GaAs, by charge", "Local modes of O_As–H_i(+2) across hosts"], "method": "Every value is calculated by DFT, and not measured, in the plane-wave PAW program VASP 6.6.1, and is in the meta-GGA r²SCAN unless it's under another method's name. The cell has 64 sites, on the lattice of r²SCAN in our DFT code, with a shifted 2×2×2 k-mesh, a cutoff of 500 eV and the PAW files As_GW, Ga_d_GW, H_GW and O_GW_new. Its charge has a uniform background, and its forces no correction for that. Each run began with a rough one in PBEsol, from neutral atoms, whose mismatch in charge can set off a BRMIX warning there. The form and spin that it starts from were the lowest at this charge in HSE06, in a search of many sites, shapes and spins in our DFT code, on an earlier build, in which this charge is stable for some Fermi levels. That leaves out states whose carrier spreads into the host's bands. Such a search misses a lower form in about 4% of cases. r²SCAN relaxed that start, and moved each light atom (H#2 and O#1) by ±0.02 Å along three axes. The other force constants began as the perfect supercell's in r²SCAN, with guessed springs for new bonds. Those that a local mode needs were then calculated, by further moves along it, until at least 95% of it lay along calculated moves. That analysis is by our own code. To compare methods, r²SCAN, the screened hybrid HSE06 and the GGAs PBEsol and RPBE were each set to relax the defect in a cell of 64 sites with one k-point, and to move it there along the highest of those modes, up to three (only the highest of a degenerate set), allowing for a small change in their shape. All keep that one lattice. Each method's own would change its values. A stretch's anharmonic levels solve Schrödinger's equation on r²SCAN's curve along that mode alone. That leaves out its coupling to bends, rotation and the neighbours' own motion, which matters most for H between two atoms or in a strong hydrogen bond. There is no dispersion term, spin–orbit coupling, temperature or zero-point expansion of the lattice.", "lab_check": "For modes of H, r²SCAN passed a check against 43 measured lines, mostly stretches, in Si, Ge, III–V and II–VI compounds and oxides. Taking the anharmonic fundamental where one is given, it was 3.3% off on average and 12% at worst, and its changes between defects in one host were 15% off, with the right sign in all 61 that were over 3%. Ten of those stretches have only a harmonic value, which was 5% too high on average. With the same anharmonic shifts, HSE06 was about 4% off (mostly too high), PBEsol 6% (mostly too low) and RPBE 3%. For modes of heavier atoms, r²SCAN passed a check against 45 measured lines in semiconductors, with none in an oxide. It found no mode for one. Its harmonic values of the rest were 2.0% off on average and 9% at worst, and its changes between defects in one host were 8% off, with the right sign in 269 of the 270 that were over 3%. HSE06 was about 2% off, and PBEsol and RPBE 3 to 4% too low. Over both H and heavier atoms, 45 isotope shifts were 4.6% off. Most of the measured lines were read in abstracts, reviews and tables, and no mode in a gap of the host's bands was among them.", "known_error": "No larger cell was tried in this host. In silicon, a cell of this size with this k-mesh mostly gave wavenumbers up to 3% lower than one of 216 sites, and another structure for H beside Pt or Ag. Harder PAW files at 950 eV changed 115 defects' modes by 0.5% on average and 7% at most. Moving every atom changed three defects' by at most 0.2%. A mode near a band's edge can count as local in one cell and not in another, and one can be missed if it's weakly localised, above all in a gap, or if it lies mostly on a displaced neighbour. Under 1,000 cm⁻¹ HSE06's values, which come from its forces, are now and then rough. ", "definitions": "A local mode here lies outside the perfect crystal's phonon bands (over 1% above their top, or in a gap and 2.5% clear of them), and has at least 30% of its kinetic energy on the light atoms and their neighbours. The defect's other atoms may have modes of their own, which are given apart, and only where they were calculated and lie over 2% above the bands. The point group is that of the atoms within about 3 Å of the defect, to 0.05 Å. Modes that it makes degenerate are given as one, at their mean, since the cell's shape and its k-points can split them, and can lower the point group too. Wavenumbers are harmonic unless they're called anharmonic, and are for each element's commonest isotope. Whether a mode shows in infrared absorption or Raman scattering isn't calculated. A light atom's force constants and own wavenumbers are with every other atom held, along its three principal axes, and aren't lines of a spectrum. Its quartiles are those of the wavenumbers among which its kinetic energy along that axis is shared once all atoms move. Inside the host's bands these are rough, since they rest mostly on the perfect crystal's force constants, and are no sharp lines. A small v is a vacancy.", "structure_in_r²SCAN": {"shape": "One O lies 0.75 Å from a 4-fold site of As, with 1 H at 0.97 Å and 2 Ga at 2.05 Å. One H lies between the sites, with 1 O at 0.97 Å and 3 Ga at 2.42 to 2.64 Å. Those two atoms are 0.97 Å apart.", "point_group": "Cs", "atoms_Å": {"O#1": "0.000 0.000 0.000", "H#2": "-0.284 0.658 0.658", "Ga#3": "0.803 -1.429 1.237", "Ga#4": "0.803 1.237 -1.431"}, "largest_force_left_eV/Å": 0.005}, "electrons_in_r²SCAN": {"net_spin_μB": 0, "least_gap_within_one_spin_at_the_k_point_eV": 1.38, "energies_of_other_net_spins_above_it_unrelaxed_with_64_sites_and_one_k_point_eV": {"2 μB": 1.33}}, "top_of_the_host's_phonon_bands_in_r²SCAN": "285 cm⁻¹, from the force constants of a perfect cell of 216 sites. Those lack the long-range field of the longest longitudinal optical waves, which may lie higher, or in a gap. Without that field a gap among the optical bands can also close, and a mode in it then isn't listed.", "local_modes": [{"r²SCAN_wavenumber_cm⁻¹": 3602, "degeneracy": 1, "lies": "1163% above the host's phonon bands", "motion": "It mainly stretches O#1–H#2.", "shares_of_its_kinetic_energy": {"H#2": 0.94, "O#1": 0.06}, "moves_for_a_longest_of_1": {"O#1": "0.02 -0.04 -0.04", "H#2": "-0.30 0.67 0.67"}, "changes_of_bonds_with_those_moves": {"O#1–H#2": 1.06}, "direction_of_H#2's_move": "17° from a ⟨110⟩ direction", "isotopes_in_r²SCAN": [{"change": "D in place of H at H#2", "wavenumber_cm⁻¹": 2621, "shift_cm⁻¹": -980.4, "ratio_of_H's_to_D's": 1.374}, {"change": "¹⁸O in place of ¹⁶O at O#1", "wavenumber_cm⁻¹": 3590, "shift_cm⁻¹": -11.7}], "anharmonic_in_r²SCAN": {"fundamental_cm⁻¹": 3408, "change_from_the_harmonic_%": -5.4, "first_overtone_cm⁻¹": 6606, "fundamental_with_D_cm⁻¹": 2521, "ratio_of_H's_to_D's": 1.352, "change_in_O#1–H#2_in_Å_and_energy_in_eV": ["-0.253 2.917", "-0.126 0.499", "0.000 0.000", "0.126 0.270", "0.253 0.813", "0.379 1.385", "0.506 1.871"]}, "by_method_with_64_sites_and_one_k_point_cm⁻¹": {"r²SCAN": 3610, "HSE06": 3692, "PBEsol": 3443, "RPBE": 3513}, "methods'_range_as_%_of_their_mean": 7.0}, {"r²SCAN_wavenumber_cm⁻¹": 991, "degeneracy": 1, "lies": "248% above the host's phonon bands", "motion": "H#2 moves across its bond to O#1: a bend, or wag.", "shares_of_its_kinetic_energy": {"H#2": 0.95, "O#1": 0.04}, "moves_for_a_longest_of_1": {"O#1": "0.00 0.04 -0.04", "H#2": "0.00 -0.71 0.71"}, "direction_of_H#2's_move": "0° from a ⟨110⟩ direction", "isotopes_in_r²SCAN": [{"change": "D in place of H at H#2", "wavenumber_cm⁻¹": 719, "shift_cm⁻¹": -272.2, "ratio_of_H's_to_D's": 1.379}, {"change": "¹⁸O in place of ¹⁶O at O#1", "wavenumber_cm⁻¹": 989, "shift_cm⁻¹": -2.3}], "by_method_with_64_sites_and_one_k_point_cm⁻¹": {"r²SCAN": 1002, "HSE06": 1032, "PBEsol": 986, "RPBE": 949}, "methods'_range_as_%_of_their_mean": 8.3}, {"r²SCAN_wavenumber_cm⁻¹": 532, "degeneracy": 1, "lies": "87% above the host's phonon bands", "motion": "H#2 moves across its bond to O#1: a bend, or wag.", "shares_of_its_kinetic_energy": {"H#2": 0.81, "O#1": 0.17}, "moves_for_a_longest_of_1": {"O#1": "-0.03 -0.08 -0.08", "H#2": "0.98 0.15 0.15"}, "direction_of_H#2's_move": "12° from a ⟨100⟩ direction", "isotopes_in_r²SCAN": [{"change": "D in place of H at H#2", "wavenumber_cm⁻¹": 412, "shift_cm⁻¹": -120.2, "ratio_of_H's_to_D's": 1.292}, {"change": "¹⁸O in place of ¹⁶O at O#1", "wavenumber_cm⁻¹": 527, "shift_cm⁻¹": -4.9}], "by_method_with_64_sites_and_one_k_point_cm⁻¹": {"r²SCAN": 535, "HSE06": 552, "PBEsol": 534, "RPBE": 552}, "methods'_range_as_%_of_their_mean": 3.3}, {"r²SCAN_wavenumber_cm⁻¹": 347, "degeneracy": 1, "lies": "22% above the host's phonon bands", "shares_of_its_kinetic_energy": {"O#1": 0.85, "Ga#3": 0.04, "H#2": 0.03, "Ga#4": 0.03}, "moves_for_a_longest_of_1": {"O#1": "-0.01 0.71 -0.71", "H#2": "0.00 0.57 -0.56", "Ga#3": "0.02 -0.08 0.05", "Ga#4": "-0.02 -0.04 0.08"}, "changes_of_bonds_with_those_moves": {"O#1–Ga#3": 1.02, "O#1–Ga#4": -1.0}, "direction_of_O#1's_move": "1° from a ⟨110⟩ direction", "isotopes_in_r²SCAN": [{"change": "D in place of H at H#2", "wavenumber_cm⁻¹": 340, "shift_cm⁻¹": -6.5, "ratio_of_H's_to_D's": 1.019}, {"change": "¹⁸O in place of ¹⁶O at O#1", "wavenumber_cm⁻¹": 330, "shift_cm⁻¹": -16.9}]}, {"r²SCAN_wavenumber_cm⁻¹": 307, "degeneracy": 1, "lies": "7% above the host's phonon bands", "shares_of_its_kinetic_energy": {"O#1": 0.56, "Ga#4": 0.14, "Ga#3": 0.14}, "moves_for_a_longest_of_1": {"O#1": "-0.97 0.16 0.18", "H#2": "0.21 0.42 0.43", "Ga#3": "0.18 -0.17 0.00", "Ga#4": "0.18 0.00 -0.17"}, "changes_of_bonds_with_those_moves": {"O#1–Ga#3": 0.57, "O#1–Ga#4": 0.6}, "direction_of_O#1's_move": "14° from a ⟨100⟩ direction", "isotopes_in_r²SCAN": [{"change": "¹⁸O in place of ¹⁶O at O#1", "wavenumber_cm⁻¹": 298, "shift_cm⁻¹": -8.8}]}], "light_atoms_in_r²SCAN": [{"atom": "H#2", "neighbours_Å": {"O#1": 0.973}, "principal_axes": [{"axis": "-0.30 0.67 0.67", "force_constant_eV/Å²": 45.3, "own_wavenumber_cm⁻¹": 3496, "quartiles_cm⁻¹": [3600, 3600, 3600]}, {"axis": "0.00 -0.71 0.71", "force_constant_eV/Å²": 3.49, "own_wavenumber_cm⁻¹": 970, "quartiles_cm⁻¹": [990, 990, 990]}, {"axis": "0.95 0.21 0.21", "force_constant_eV/Å²": 0.86, "own_wavenumber_cm⁻¹": 481, "quartiles_cm⁻¹": [530, 530, 530]}], "harmonic_zero_point_energy_saved_by_D_meV": 87}, {"atom": "O#1", "neighbours_Å": {"H#2": 0.973, "Ga#3": 2.054, "Ga#4": 2.055}, "principal_axes": [{"axis": "-0.30 0.67 0.67", "force_constant_eV/Å²": 48.3, "own_wavenumber_cm⁻¹": 906, "quartiles_cm⁻¹": [140, 140, 310]}, {"axis": "0.00 0.71 -0.71", "force_constant_eV/Å²": 8.66, "own_wavenumber_cm⁻¹": 384, "quartiles_cm⁻¹": [350, 350, 350]}, {"axis": "0.95 0.22 0.21", "force_constant_eV/Å²": 4.06, "own_wavenumber_cm⁻¹": 263, "quartiles_cm⁻¹": [140, 270, 310]}]}], "bonds_by_method_with_64_sites_and_one_k_point_Å": {"O#1–H#2": {"r²SCAN": 0.972, "HSE06": 0.968, "PBEsol": 0.987, "RPBE": 0.979}}, "host_crystal": {"primitive_cell_Å": ["2.8340 -2.8341 0.0000", "-2.8340 0.0000 -2.8340", "2.8340 2.8341 0.0000"], "supercell_matrices": {"64 sites": [[2, 4, 2], [2, 0, 2], [2, 0, -2]]}}, "run_times": ["r²SCAN relaxation, force constants and local modes, in VASP, in the small cell, on a 2×2×2 k-mesh (65 atoms): 6,344 s on 32 vCPUs (Intel Xeon).", "r²SCAN relaxation and displacements, in VASP, in the small cell (65 atoms): 2,027 s on 16 vCPUs (Intel Xeon).", "HSE06 relaxation and displacements, in VASP, in the small cell (65 atoms): 1,740 s on 32 vCPUs (Intel Xeon).", "PBEsol relaxation and displacements, in VASP, in the small cell (65 atoms): 495 s on 16 vCPUs (Intel Xeon).", "RPBE relaxation and displacements, in VASP, in the small cell (65 atoms): 449 s on 16 vCPUs (Intel Xeon).", "r²SCAN single point at another spin, in VASP, in the small cell (65 atoms): 95 s on 32 vCPUs (AMD EPYC)."]}